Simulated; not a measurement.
{"material": "I4/mmm TiAl₃(001) on Fm-3m BaO(100)", "family": "metals on semiconductors and insulators", "design": {"substrate": "BaO", "film": "TiAl3", "fit": 1}, "method": "One abrupt interface between two stoichiometric slabs in vacuum, at 0 K, with the film strained to the substrate. Indices are on the axes of each space group's standard setting. Each crystal was relaxed beforehand in r²SCAN+rVV10 in VASP. The learned potential PET-MAD ranked its faces and endings, and with D3 chose the arrangement, and but for magnetic metals and some other magnets set the film's thinning and inner displacements and each slab's far face, which DFT holds as they are. r²SCAN+rVV10 in our DFT code (PAW, 480 eV, dipole correction) relaxed up to 6 Å on each side of the interface, and the same atoms of each slab alone, for up to three pairs of endings. The values are those of the pair with the highest work of separation less the cost of its two cuts, which is the potential's less what the bare slabs gain in DFT. Band edges are those of the unstrained bulk crystals in HSE06, plus any spin–orbit shift from r²SCAN in VASP, lined up by the atoms' potentials in each slab's middle, and followed to the interface along any field there.", "check_against_measurements": {"summary": "The barriers were compared with published measurements on 249 pairs, whatever face was measured and with a pair's two barriers related by its measured gap, and were 0.45 eV off for electrons and 0.53 for holes (root mean square), with the largest misses on wide gaps. Their differences between two substrates under one metal beat predicting none, though for electrons only narrowly without the gaps of over 5 eV, but those between two metals on one substrate didn't: they were 0.44 eV off against 0.38, though 70% of those measured at 0.2 eV or more had the right sign. The works were compared with those of 62 pairs, mostly from liquid drops on ceramics or glass and then raised by 28% (the median by which the solid metals' calculated surface energies exceed their liquids' measured surface tensions), and were 0.76 J/m² too high on average, most of all on nitrides, SiC and diamond, and their differences were worse than predicting none (1.04 against 0.54 J/m²). The dipole is unchecked. Where two metals' barriers were calculated to differ by 0.65 eV or more, the measured difference was typically a third of that, so a ranking of metals is the calculation's, and may not hold in real contacts. The 25 electron barriers that were calculated at 0.6 eV or less, with 1.5 eV or more for holes, were 0.5 eV too low on average. About a fifth of the library was added after this comparison: most of its magnets, ordered alloys and semimetals, every crystal of over 24 atoms, and those with Pr, Nd or a noble gas. Eleven electron barriers with those metals, seven of them Cr's, were then 0.77 eV off, or 0.43 without Cr on BN, which was 2.2 eV too low. Three more were stopped unfinished.", "properties": {"electron barrier": {"bar": "missed, with an error in a change of substrate of 0.63 eV, against a bar of 0.40 and 1.31 for predicting no change", "least_change_taken_as_resolved": "0.65 eV"}, "hole barrier": {"bar": "missed, with an error in a change of substrate of 0.80 eV, against a bar of 0.40 and 1.71 for predicting no change", "least_change_taken_as_resolved": "0.8 eV"}}, "failed": {"a barrier's change between two metals on one substrate": "an error of 0.44 eV, against a bar of 0.40 and 0.38 for predicting no change", "work of separation": "an error in a change of 1.04 J/m², against a bar of 0.45 and 0.54 for predicting no change"}}, "known_limit": "Against measurements of liquid metals on crystals with a gap, this method's works of separation did worse than predicting no change. They are those of ideal, clean faces, and can be many times the measured ones, above all on diamond, SiC and nitrides. Our DFT code often warns that a k-mesh, which is shifted off Γ, lacks the crystal's symmetry. For 107 bulk crystals with that warning, the HSE06 gaps were within 0.1 eV of VASP's. Its effect on the slabs is untested.", "warnings": ["Nothing tests how far the two crystals would react in time, or whether this interface could be grown. Other faces, endings or oxygen contents can give very different values."], "caution": "Some of these results are doubtful; see the notes after them.", "substrate": {"formula": "BaO", "space_group": "Fm-3m", "lattice_lengths_A": [5.516, 5.516, 5.516], "face": "(100)", "cells_in_the_ending": 1, "outer_planes_before_relaxing": "BaO, BaO at 2.8 Å", "on_the_relaxed_bare_face": "each element's outermost atom lies at a depth of 0.0 Å for Ba and 0.1 Å for O", "hse06_gap_eV": 3.23, "r2scan_rvv10_gap_without_spin_orbit_coupling_eV": 2.27, "spin_orbit_coupling_included": true, "bare_ionisation_energy_eV": 4.07, "bare_electron_affinity_eV": 0.84}, "film": {"formula": "TiAl3", "space_group": "I4/mmm", "lattice_lengths_A": [3.816, 3.816, 8.548], "face": "(001)", "cells_in_the_ending": 1, "outer_planes_before_relaxing": "TiAl, Al₂ at 2.1 Å", "on_the_relaxed_bare_face": "each element's outermost atom lies at a depth of 0.0 Å for Al and 0.1 Å for Ti", "note": "The lattice lengths are the unstrained crystal's, and the bare levels the strained film's.", "bare_work_function_eV": 4.3}, "fit": "1 cell of TiAl₃(001) on 1 of BaO(100), with [010] along [011], in 15.2 Å² and 26 atoms; the film is strained by +2.2% and +2.2% in the plane and −0.9% along its normal", "values": {"electron_barrier_eV": 0.09, "hole_barrier_eV": 3.14, "work_of_separation_J_per_m2": 1.72, "shortest_distance_across_A": 1.91, "interface_dipole_eV": 3.37}, "standard_errors": {"electron_barrier_eV": 0.2, "hole_barrier_eV": 0.2, "interface_dipole_eV": 0.2}, "definitions": {"electron_barrier_eV": "The substrate's conduction edge less the Fermi level.", "hole_barrier_eV": "The Fermi level less the substrate's valence edge.", "work_of_separation_J_per_m2": "The energy to part the interface into two relaxed slabs, with the film still strained.", "shortest_distance_across_A": "The shortest distance between an atom of the substrate and one of the film.", "interface_dipole_eV": "How far joining raises the film's levels against the substrate's, from where a common vacuum level puts them.", "standard_errors": "Rough allowances for tied endings, a field in a slab, charge in r²SCAN's bands or a semimetal's gap on the k-mesh. They aren't statistical, and leave out the method's own error."}, "search": ["the learned potential PET-MAD, with D3's dispersion, relaxed 32 placings of 2 pairs of endings, and has a work of separation of 1.81 J/m² for this one", "BaO ends, before relaxing and in one cell of its face, in BaO, BaO at 2.8 Å", "TiAl₃ ends, before relaxing and in one cell of its face, in TiAl, Al₂ at 2.1 Å"], "other_endings": ["in the same DFT with TiAl₃ ending in Al₂, TiAl at 2.1 Å, which ranks 1.31 J/m² behind: electron barrier 2.27 eV, hole barrier 0.95 eV, dipole +1.18 eV and work of separation 0.44 J/m², with a bare work function of 4.30 eV for TiAl₃ and Al–Ba nearest across (its joined cell's furthest atom, of O, moved 0.16 Å)"], "bonding": "shortest distance across 1.91 Å (Ti–O, the film's atom first); contacts within 1.17 times their covalent radii and 0.7 Å of both atoms' shortest: Ti–O 6.6 per nm² at 1.91 Å, Al–Ba 6.6 per nm² at 3.06 Å", "structure": {"cell_A": [[3.901, 0.0, 0.0], [0.0, 3.901, 0.0], [0.0, 0.0, 43.2]], "symbols": "Ba O Ba O Ba O Ba O Ba O Ba O Ba O Al Al Ti Al Al Al Ti Al Al Al Ti Al", "substrate_atoms": 14, "positions_from_the_learned_potential_A": [[3.9, 3.9, 6.77], [1.95, 1.94, 6.9], [1.95, 1.95, 9.5], [3.89, 0.0, 9.44], [-0.0, 3.9, 12.28], [1.95, 1.95, 12.28], [1.95, 1.95, 15.03], [-0.0, 3.9, 15.03], [0.0, -0.0, 17.79], [1.95, 1.95, 17.79], [1.95, 1.94, 20.45], [0.01, 3.89, 20.59], [0.03, 0.0, 23.32], [1.97, 1.95, 23.78], [1.98, 0.0, 36.43], [0.02, 1.96, 36.43], [1.98, 1.95, 34.44], [0.03, 0.0, 34.36], [0.03, 1.95, 32.3], [1.98, 0.0, 32.3], [0.03, 0.0, 30.17], [1.98, 1.96, 30.25], [1.98, 0.0, 28.13], [0.03, 1.96, 28.13], [1.98, 1.95, 25.74], [0.03, 0.0, 26.36]], "relaxed_positions_A": [[3.9, 3.9, 6.77], [1.95, 1.94, 6.9], [1.95, 1.95, 9.5], [3.89, 0.0, 9.44], [0.0, 3.9, 12.28], [1.95, 1.95, 12.28], [1.95, 1.95, 15.03], [0.0, 3.9, 15.03], [0.0, 0.0, 17.79], [1.95, 1.95, 17.79], [1.96, 1.95, 20.47], [0.01, 3.9, 20.55], [0.02, 0.0, 23.27], [1.97, 1.95, 23.76], [1.98, 0.0, 36.46], [0.02, 1.95, 36.46], [1.97, 1.95, 34.46], [0.02, 0.0, 34.39], [0.02, 1.95, 32.33], [1.98, 0.0, 32.33], [0.02, 0.0, 30.19], [1.97, 1.95, 30.28], [1.97, 0.0, 28.16], [0.02, 1.95, 28.16], [1.97, 1.95, 25.67], [0.02, 0.0, 26.33]], "largest_force_eV_per_A": 0.032}, "notes_on_the_results": {"warnings": ["The Fermi level has reached r²SCAN's own conduction band, whose carriers hold it back, so the barriers are less sure. The edges are read just behind the relaxed atoms."]}, "run_times": ["structure search with the learned potential PET-MAD and D3 (26 atoms): 73 s on 16 vCPUs (AMD EPYC).", "r²SCAN+rVV10 potentials and edges of a bulk crystal in our DFT code (2 atoms): 4 s on 16 vCPUs (AMD EPYC).", "HSE06 band edges of a bulk crystal in our DFT code (2 atoms): 5 s on 16 vCPUs (AMD EPYC).", "r²SCAN+rVV10 relaxation of a slab in our DFT code, 5 runs (12 to 26 atoms): 28 to 65 s each on 16 vCPUs (AMD EPYC, Intel Xeon).", "r²SCAN+rVV10 single point of a slab in our DFT code, 5 runs (12 to 26 atoms): 6 to 30 s each on 16 vCPUs (AMD EPYC, Intel Xeon)."]}